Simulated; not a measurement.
{"formula": "Ra2CaTe3", "space_group": "P-3m1", "property": "Bader charges", "method": {"name": "r²SCAN+rVV10, with Bader's analysis of the density", "program": "our DFT code", "known_error": "In our tests on over 100 crystals, our DFT code's and VASP's mean charges of an element differed by 0.01 e in the median, and by about 0.3 e at most, in perchlorates, where our DFT code's match a calculation with all the electrons."}, "notes": ["A Bader charge is not an oxidation state: in a salt it's usually smaller, and in an alloy it also counts how the atoms share the space.", "Our own script averages the atoms' charges, and gives any maximum of the density on a bond between two like atoms of a non-metal or metalloid to those atoms.", "The values leave out spin–orbit coupling.", "The remaining notes are on the crystal's structure and ground state.", "Nearly all the compounds of Ra from which the hull is built are copies of like elements' compounds, so a missing competing phase is likelier than usual.", "The gap in r²SCAN+rVV10 is typically 20 to 30% too narrow, by our tests.", "With spin–orbit coupling a gap in r²SCAN+rVV10 is usually too narrow, so it needn't be nearer the real one than the gap without."], "structure": {"cell": {"a": 4.883, "c": 12.071}, "sites": [["Ra", "2d", "1/3", "2/3", 0.3198], ["Ca", "1a", 0, 0, 0], ["Te", "1b", 0, 0, 0.5], ["Te", "2d", "1/3", "2/3", 0.861]], "relaxed_in": "r²SCAN+rVV10", "starting_structure": "a guess, made by putting other elements into another crystal's structure, with its cell estimated from like compounds, by learned potentials and a fit to DFT's volumes"}, "values": {"mean_charges_e": {"Ra": 1.43, "Ca": 1.5, "Te": -1.45}, "mean_basin_volumes_Å3": {"Ra": 33.9, "Ca": 15.9, "Te": 55.2}}, "ground_state": {"method": "r²SCAN+rVV10", "program": "our DFT code", "energy_above_hull_meV_per_atom": 39, "magnetic_order": "none"}, "run_times": {"this_property": ["Our DFT code, r²SCAN+rVV10 single point with Bader charges (6 atoms, 192 k-points): 27 s on 4 vCPUs (Intel Xeon)."]}}